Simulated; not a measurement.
{"formula": "Ag6TeO6", "space_group": "R-3", "property": "phonon spectrum", "method": {"name": "harmonic phonons by finite displacements in r²SCAN", "program": "The DFT code for the forces and phonopy 4.13 for the interpolation, with our own scripts for the force constants and sums", "known_error": "In our tests of r²SCAN on insulators without moments, the highest optical frequency at Γ, without any longitudinal shift, was typically 1.3% from the measured one (91 crystals) and the entropy at 298 K 1.2% (62), with nine in ten within about 6 and 4%, but one soft polar mode was 30% too low."}, "notes": ["The force constants are from frozen waves at 4 distinct wavevectors, on a superlattice that is at least 12 Å across.", "The LO–TO splitting is from Born charges and ε∞ found by perturbation theory with r²SCAN.", "The sums over the modes are given whether or not the crystal survives to each temperature, and leave out anharmonicity and thermal expansion.", "An instability between the calculated wavevectors could be missed, as could a weak one to a uniform strain.", "The Debye temperature is that of a Debye spectrum with the same mean frequency, and can lie far from the usual one, which rests on the sound waves.", "The dispersion's lines are in the reciprocal axes of the conventional cell, and run from Γ up to the wave that doubles the primitive cell. A point with * is interpolated, which is least sure for the lowest branches, and can make a real mode imaginary. At ζ = 0 the longitudinal modes have their shift for that direction.", "Wavevectors q are in the reciprocal axes of the conventional cell. After ≡ comes the shortest equivalent one.", "The values leave out spin–orbit coupling.", "The remaining notes are on the crystal's structure and ground state.", "r²SCAN puts Cu's and Ag's filled d levels too high, so such a compound's gap is typically 0.8 to 1.5 eV too narrow, and can close."], "caution": "The crystal's structure or ground state is in some doubt; see the notes after the results.", "structure": {"cell": {"a": 10.262, "c": 6.113}, "sites": [["Ag", "18f", 0.0878, 0.277, 0.6272], ["Te", "3a", 0, 0, 0], ["O", "18f", 0.0869, 0.1768, 0.1897]], "relaxed_in": "r²SCAN", "starting_structure": "a guess, made by putting other elements into another crystal's structure, and relaxing or resizing it with learned potentials"}, "values": {"has_imaginary_modes": false, "highest_frequency_cm-1": 638, "optical_frequencies_at_gamma_cm-1": [51, 51, 51, 58, 58, 61, 75, 75, 85, 87, 87, 109, 111, 111, 112, 179, 223, 223, 239, 296, 296, 331, 350, 350, 399, 399, 416, 422, 422, 463, 549, 549, 550, 550, 566, 633], "frequencies_at_zone_boundary_cm-1": {"q = (1/2, 0, 1/2)": [20, 30, 33, 40, 47, 47, 60, 65, 74, 80, 83, 85, 97, 103, 107, 109, 117, 137, 156, 198, 225, 226, 278, 319, 322, 332, 373, 392, 411, 430, 439, 453, 454, 526, 544, 555, 570, 597, 629], "q = (0, 1/2, 1) ≡ (1/2, 1/2, 0)": [27, 29, 31, 38, 47, 60, 67, 72, 74, 75, 91, 102, 104, 105, 111, 112, 115, 145, 145, 170, 212, 230, 269, 312, 319, 368, 373, 400, 413, 425, 433, 434, 447, 514, 550, 556, 588, 595, 632], "q = (0, 0, 3/2) ≡ (0, 1, 1/2)": [32, 37, 38, 38, 65, 65, 70, 85, 85, 97, 97, 98, 106, 112, 112, 112, 124, 124, 147, 165, 165, 259, 259, 282, 338, 373, 373, 410, 410, 423, 423, 439, 439, 549, 549, 560, 560, 579, 638]}, "dispersion_cm-1": {"(ζ, 0, 0)": {"ζ = 0": [0, 0, 0, 51, 51, 51, 58, 61, 64, 75, 78, 85, 87, 87, 109, 111, 111, 112, 179, 223, 227, 239, 296, 296, 331, 350, 350, 399, 416, 422, 422, 438, 463, 549, 549, 550, 566, 599, 633], "ζ = 3/4*": [26, 31, 40, 49, 52, 58, 65, 71, 75, 80, 82, 92, 102, 104, 107, 113, 117, 137, 150, 182, 199, 253, 272, 287, 332, 368, 374, 402, 410, 422, 431, 435, 448, 521, 531, 572, 587, 591, 633], "ζ = 3/2": [27, 29, 31, 38, 47, 60, 67, 72, 74, 75, 91, 102, 104, 105, 111, 112, 115, 145, 145, 170, 212, 230, 269, 312, 319, 368, 373, 400, 413, 425, 433, 434, 447, 514, 550, 556, 588, 595, 632]}, "(ζ, ζ, 0)": {"ζ = 0": [0, 0, 0, 51, 51, 51, 58, 61, 64, 75, 78, 85, 87, 87, 109, 111, 111, 112, 179, 223, 227, 239, 296, 296, 331, 350, 350, 399, 416, 422, 422, 438, 463, 549, 549, 550, 566, 599, 633], "ζ = 1/3*": [18, 27, 39, 43, 50, 57, 63, 66, 75, 78, 82, 83, 101, 104, 108, 109, 123, 130, 160, 183, 215, 242, 267, 304, 328, 365, 372, 395, 409, 425, 432, 435, 453, 520, 548, 556, 585, 596, 632], "ζ = 1/2": [27, 29, 31, 38, 47, 60, 67, 72, 74, 75, 91, 102, 104, 105, 111, 112, 115, 145, 145, 170, 212, 230, 269, 312, 319, 368, 373, 400, 413, 425, 433, 434, 447, 514, 550, 556, 588, 595, 632]}, "(0, 0, ζ)": {"ζ = 0": [0, 0, 0, 51, 51, 58, 58, 61, 70, 75, 75, 87, 87, 88, 109, 111, 111, 112, 184, 223, 223, 239, 296, 296, 331, 350, 350, 399, 399, 422, 422, 463, 477, 549, 549, 550, 550, 585, 633], "ζ = 3/4*": [33, 33, 39, 47, 47, 55, 70, 70, 70, 78, 78, 83, 104, 104, 106, 114, 114, 118, 163, 203, 203, 262, 278, 278, 335, 363, 363, 403, 403, 418, 438, 438, 461, 521, 521, 579, 579, 593, 630], "ζ = 3/2": [32, 37, 38, 38, 65, 65, 70, 85, 85, 97, 97, 98, 106, 112, 112, 112, 124, 124, 147, 165, 165, 259, 259, 282, 338, 373, 373, 410, 410, 423, 423, 439, 439, 549, 549, 560, 560, 579, 638]}}, "density_of_states": {"bin_width_cm-1": 40, "percent_of_modes": [7, 18, 18, 4, 4, 3, 5, 2, 4, 5, 9, 4, 0, 6, 6, 3]}, "mean_frequency_cm-1": 251, "mean_frequency_by_element_cm-1": {"Ag": 97, "Te": 232, "O": 408}, "debye_temperature_of_the_mean_frequency_K": 481, "widest_gap_cm-1": 37, "branch_groups": [{"branches": 27, "range_cm-1": [0, 375], "kinetic_energy_percent": {"Ag": 66, "O": 26}}, {"branches": 6, "range_cm-1": [391, 477], "kinetic_energy_percent": {"O": 88}}, {"branches": 5, "range_cm-1": [514, 599], "kinetic_energy_percent": {"O": 94}}, {"branches": 1, "range_cm-1": [629, 638], "kinetic_energy_percent": {"O": 99}}], "zero_point_energy_meV_per_atom": 46.7, "vibrational_free_energy_meV_per_atom": {"50 K": 45, "100 K": 40, "200 K": 21, "298 K": -8, "600 K": -135, "1000 K": -361}, "vibrational_entropy_J_per_K_mol_atoms": {"50 K": 6.1, "100 K": 13.3, "200 K": 24.0, "298 K": 31.9, "600 K": 47.8, "1000 K": 60.2}, "isochoric_heat_capacity_J_per_K_mol_atoms": {"50 K": 8.1, "100 K": 12.7, "200 K": 18.4, "298 K": 21.2, "600 K": 23.8, "1000 K": 24.5}, "isochoric_specific_heat_at_298_K_J_per_g_K": 0.316, "mean_on_site_force_constant_N_per_m": {"Ag": 97, "Te": 588, "O": 177}, "rms_displacement_along_one_axis_at_298_K_Å": {"Ag": 0.165, "Te": 0.113, "O": 0.135}, "rms_displacement_along_one_axis_at_0_K_Å": {"Ag": 0.05, "Te": 0.033, "O": 0.06}, "rms_displacement_by_axis_at_298_K_Å": {"Ag": {"c": 0.153, "perpendicular to c": 0.17}, "Te": {"c": 0.11, "perpendicular to c": 0.115}, "O": {"c": 0.13, "perpendicular to c": 0.137}}}, "ground_state": {"method": "r²SCAN", "program": "dft", "energy_above_hull_meV_per_atom": 0, "magnetic_order": "none"}, "notes_on_the_results": {"notes": ["The optical frequencies at Γ are without the shift of the longitudinal modes, which takes none above the highest.", "The zone's boundary is listed only where a wave doubles the cell. The softest mode there has 79% of its kinetic energy on Ag and 13% on Te, and moves the atoms mostly perpendicular to c. Ag moves furthest.", "The remaining notes are on the crystal's structure and ground state.", "The crystal's relaxation moved far from the starting structure."]}, "run_times": {"this_property": ["r²SCAN single point (13 atoms, 256 k-points): 21 s on 4 vCPUs (AMD EPYC).", "r²SCAN single point, 63 runs: from 17 s (13 atoms, 256 k-points) to 49 s (26 atoms, 128 k-points) on 16 vCPUs (AMD EPYC), summing to 36 min.", "r²SCAN DFPT permittivity and Born charges with their ground state (13 atoms, 5×5×5 k-mesh, further k-points of its own for the field's response): 44 s on 16 vCPUs (AMD EPYC).", "phonopy, phonon spectrum and thermal properties from given force constants (13 atoms): 3 s on 4 vCPUs (AMD EPYC).", "phonopy, phonon density of states from given force constants (13 atoms): 2 s on 4 vCPUs (AMD EPYC).", "phonopy, phonon dispersion from given force constants (13 atoms): 2 s on 4 vCPUs (AMD EPYC).", "Together these used 9.9 vCPU-hours."]}}